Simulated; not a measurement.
{"material": "Pm-3n W(100) on Fm-3m CdO(100)", "family": "metals on semiconductors and insulators", "design": {"substrate": "CdO", "film": "W Pm-3n", "fit": 1}, "method": "One abrupt interface between two stoichiometric slabs in vacuum, at 0 K, with the film strained to the substrate. Indices are on the axes of each space group's standard setting. Each crystal was relaxed beforehand in r²SCAN+rVV10 in VASP. The learned potential PET-MAD ranked its faces and endings, and with D3 chose the arrangement, and but for magnetic metals and some other magnets set the film's thinning and inner displacements and each slab's far face, which DFT holds as they are. r²SCAN+rVV10 in our DFT code (PAW, 480 eV, dipole correction) relaxed up to 6 Å on each side of the interface, and the same atoms of each slab alone, for up to three pairs of endings. The values are those of the pair with the highest work of separation less the cost of its two cuts, which is the potential's less what the bare slabs gain in DFT. Band edges are those of the unstrained bulk crystals in HSE06, plus any spin–orbit shift from r²SCAN in VASP, lined up by the atoms' potentials in each slab's middle, and followed to the interface along any field there.", "check_against_measurements": {"summary": "The barriers were compared with published measurements on 249 pairs, whatever face was measured and with a pair's two barriers related by its measured gap, and were 0.45 eV off for electrons and 0.53 for holes (root mean square), with the largest misses on wide gaps. Their differences between two substrates under one metal beat predicting none, though for electrons only narrowly without the gaps of over 5 eV, but those between two metals on one substrate didn't: they were 0.44 eV off against 0.38, though 70% of those measured at 0.2 eV or more had the right sign. The works were compared with those of 62 pairs, mostly from liquid drops on ceramics or glass and then raised by 28% (the median by which the solid metals' calculated surface energies exceed their liquids' measured surface tensions), and were 0.76 J/m² too high on average, most of all on nitrides, SiC and diamond, and their differences were worse than predicting none (1.04 against 0.54 J/m²). The dipole is unchecked. Where two metals' barriers were calculated to differ by 0.65 eV or more, the measured difference was typically a third of that, so a ranking of metals is the calculation's, and may not hold in real contacts. The 25 electron barriers that were calculated at 0.6 eV or less, with 1.5 eV or more for holes, were 0.5 eV too low on average. About a fifth of the library was added after this comparison: most of its magnets, ordered alloys and semimetals, every crystal of over 24 atoms, and those with Pr, Nd or a noble gas. Eleven electron barriers with those metals, seven of them Cr's, were then 0.77 eV off, or 0.43 without Cr on BN, which was 2.2 eV too low. Three more were stopped unfinished.", "properties": {"electron barrier": {"bar": "missed, with an error in a change of substrate of 0.63 eV, against a bar of 0.40 and 1.31 for predicting no change", "least_change_taken_as_resolved": "0.65 eV"}, "hole barrier": {"bar": "missed, with an error in a change of substrate of 0.80 eV, against a bar of 0.40 and 1.71 for predicting no change", "least_change_taken_as_resolved": "0.8 eV"}}, "failed": {"a barrier's change between two metals on one substrate": "an error of 0.44 eV, against a bar of 0.40 and 0.38 for predicting no change", "work of separation": "an error in a change of 1.04 J/m², against a bar of 0.45 and 0.54 for predicting no change"}}, "known_limit": "Against measurements of liquid metals on crystals with a gap, this method's works of separation did worse than predicting no change. They are those of ideal, clean faces, and can be many times the measured ones, above all on diamond, SiC and nitrides. Our DFT code often warns that a k-mesh, which is shifted off Γ, lacks the crystal's symmetry. For 107 bulk crystals with that warning, the HSE06 gaps were within 0.1 eV of VASP's. Its effect on the slabs is untested.", "warnings": ["Nothing tests how far the two crystals would react in time, or whether this interface could be grown. Other faces, endings or oxygen contents can give very different values."], "caution": "Some of these results are doubtful; see the notes after them.", "substrate": {"formula": "CdO", "space_group": "Fm-3m", "lattice_lengths_A": [4.706, 4.706, 4.706], "face": "(100)", "cells_in_the_ending": 1, "outer_planes_before_relaxing": "CdO, CdO at 2.4 Å", "on_the_relaxed_bare_face": "each element's outermost atom lies at a depth of 0.0 Å for O and 0.0 Å for Cd", "hse06_gap_eV": 0.88, "r2scan_rvv10_gap_without_spin_orbit_coupling_eV": 0.06, "spin_orbit_coupling_included": true, "bare_ionisation_energy_eV": 5.72, "bare_electron_affinity_eV": 4.84}, "film": {"formula": "W", "space_group": "Pm-3n", "lattice_lengths_A": [5.037, 5.037, 5.037], "face": "(100)", "cells_in_the_ending": 1, "outer_planes_before_relaxing": "W₃, W at 1.3 Å, W₃ at 2.5 Å", "note": "The lattice lengths are the unstrained crystal's, and the bare levels the strained film's.", "bare_work_function_eV": 4.88}, "fit": "2 cells of W(100) on 5 of CdO(100), with [01-1] along [01-3], in 55.4 Å² and 140 atoms; the film is strained by +4.5% and +4.5% in the plane and −2.2% along its normal", "values": {"electron_barrier_eV": -1.46, "hole_barrier_eV": 2.34, "work_of_separation_J_per_m2": 3.09, "shortest_distance_across_A": 1.95, "interface_dipole_eV": 1.5}, "standard_errors": {"electron_barrier_eV": 1.46, "hole_barrier_eV": 1.46, "interface_dipole_eV": 1.46}, "definitions": {"electron_barrier_eV": "The substrate's conduction edge less the Fermi level.", "hole_barrier_eV": "The Fermi level less the substrate's valence edge.", "work_of_separation_J_per_m2": "The energy to part the interface into two relaxed slabs, with the film still strained.", "shortest_distance_across_A": "The shortest distance between an atom of the substrate and one of the film.", "interface_dipole_eV": "How far joining raises the film's levels against the substrate's, from where a common vacuum level puts them.", "standard_errors": "Rough allowances for tied endings, a field in a slab, charge in r²SCAN's bands or a semimetal's gap on the k-mesh. They aren't statistical, and leave out the method's own error."}, "search": ["the learned potential PET-MAD, with D3's dispersion, relaxed 32 placings of 2 pairs of endings, and has a work of separation of 2.94 J/m² for this one", "CdO ends, before relaxing and in one cell of its face, in CdO, CdO at 2.4 Å", "W ends, before relaxing and in one cell of its face, in W₃, W at 1.3 Å, W₃ at 2.5 Å"], "other_endings": ["in the same DFT with W ending in W, W₃ at 1.3 Å, W at 2.5 Å, which ranks 0.40 J/m² behind: electron barrier −0.75 eV, hole barrier 1.62 eV, dipole +0.31 eV and work of separation 2.71 J/m², with a bare work function of 4.40 eV for W and W–O nearest across (its joined cell's furthest atom, of O, moved 1.10 Å; less sure, for charge in r²SCAN's own bands and a negative barrier)"], "bonding": "shortest distance across 1.95 Å (W–O, the film's atom first); contacts within 1.17 times their covalent radii and 0.7 Å of both atoms' shortest: W–O 16.3 per nm² at 1.95–2.15 Å", "structure": {"cell_A": [[3.327, 6.655, 0.0], [-6.655, 3.327, 0.0], [0.0, 0.0, 48.0]], "symbols": "Cd O Cd O Cd O Cd O Cd O Cd O Cd O Cd O Cd O Cd O Cd O Cd O Cd O Cd O Cd O Cd O Cd O Cd O Cd O Cd O Cd O Cd O Cd O Cd O Cd O Cd O Cd O Cd O Cd O Cd O Cd O Cd O Cd O Cd O Cd O Cd O Cd O Cd O Cd O Cd O Cd O Cd O Cd O Cd O Cd O Cd O Cd O Cd O Cd O Cd O W W W W W W W W W W W W W W W W W W W W W W W W W W W W W W W W W W W W W W W W", "substrate_atoms": 100, "positions_from_the_learned_potential_A": [[-1.66, 4.99, 6.73], [-3.33, 3.33, 6.72], [-3.33, 3.33, 9.05], [-1.67, 4.99, 9.06], [-1.66, 4.99, 11.39], [-3.33, 3.33, 11.39], [-3.33, 3.33, 13.74], [-1.66, 4.99, 13.74], [-1.66, 4.99, 16.1], [-3.33, 3.33, 16.1], [-3.33, 3.33, 18.45], [-1.66, 4.99, 18.45], [-1.66, 4.99, 20.8], [-3.33, 3.33, 20.8], [-3.33, 3.33, 23.16], [-1.66, 4.99, 23.16], [-1.65, 5.0, 25.43], [-3.25, 3.37, 25.62], [-3.58, 3.59, 27.87], [-0.91, 4.92, 29.03], [-1.66, 8.32, 6.73], [-3.33, 6.65, 6.72], [-3.33, 6.65, 9.05], [-1.67, 8.32, 9.06], [-1.66, 8.32, 11.39], [-3.33, 6.65, 11.39], [-3.33, 6.65, 13.74], [-1.66, 8.32, 13.74], [-1.66, 8.32, 16.1], [-3.33, 6.65, 16.1], [-3.33, 6.65, 18.45], [-1.66, 8.32, 18.45], [-1.66, 8.32, 20.8], [-3.33, 6.65, 20.8], [-3.33, 6.65, 23.16], [-1.66, 8.32, 23.16], [-1.67, 8.33, 25.38], [-3.38, 6.61, 25.54], [-3.16, 6.53, 27.84], [-1.71, 8.19, 27.52], [-4.99, 4.99, 6.73], [-3.33, 9.98, 6.72], [3.32, 6.65, 9.05], [-5.0, 4.99, 9.06], [-4.99, 4.99, 11.39], [0.0, 0.0, 11.39], [0.0, 0.0, 13.74], [-4.99, 4.99, 13.74], [-4.99, 4.99, 16.1], [0.0, 0.0, 16.1], [0.0, 0.0, 18.45], [-4.99, 4.99, 18.45], [-4.99, 4.99, 20.8], [0.0, 0.0, 20.8], [0.0, 0.0, 23.16], [-4.99, 4.99, 23.16], [-5.01, 4.98, 25.46], [-0.09, 0.08, 25.7], [-6.42, 3.29, 27.94], [0.9, 2.43, 29.77], [1.66, 4.99, 6.73], [-0.0, 3.33, 6.72], [-0.0, 3.33, 9.05], [1.66, 4.99, 9.06], [1.66, 4.99, 11.39], [-0.0, 3.33, 11.39], [-0.0, 3.33, 13.74], [1.66, 4.99, 13.74], [1.66, 4.99, 16.1], [-0.0, 3.33, 16.1], [-0.0, 3.33, 18.45], [1.66, 4.99, 18.45], [1.66, 4.99, 20.8], [-0.0, 3.33, 20.8], [-0.0, 3.33, 23.16], [1.66, 4.99, 23.16], [1.71, 4.97, 25.46], [-0.0, 3.34, 25.67], [-0.02, 3.19, 27.86], [1.8, 5.05, 29.3], [-1.66, 1.66, 6.73], [-0.0, 6.65, 6.72], [-0.0, 6.65, 9.05], [-1.67, 1.66, 9.06], [-1.66, 1.66, 11.39], [-0.0, 6.65, 11.39], [-0.0, 6.65, 13.74], [-1.66, 1.66, 13.74], [-1.66, 1.66, 16.1], [-0.0, 6.65, 16.1], [-0.0, 6.65, 18.45], [-1.66, 1.66, 18.45], [-1.66, 1.66, 20.8], [-0.0, 6.65, 20.8], [-0.0, 6.65, 23.16], [-1.66, 1.66, 23.16], [-1.69, 1.68, 25.47], [0.07, 6.55, 25.63], [-0.0, 6.83, 27.82], [-1.97, 2.04, 28.33], [-0.13, 2.68, 41.28], [-2.64, 1.85, 40.29], [2.76, 6.43, 40.08], [-4.71, 3.93, 40.07], [-0.15, 2.68, 38.96], [-5.97, 3.52, 37.72], [1.09, 7.27, 37.72], [1.93, 4.75, 37.72], [-0.15, 2.68, 36.48], [-2.65, 1.85, 35.26], [2.76, 6.43, 35.25], [-4.73, 3.93, 35.26], [-0.16, 2.68, 33.97], [-5.94, 3.52, 32.88], [1.08, 7.29, 32.87], [1.94, 4.76, 32.87], [-0.39, 2.51, 31.4], [-2.58, 1.85, 30.18], [2.74, 6.3, 30.66], [-4.84, 3.97, 30.51], [-1.8, 7.67, 41.28], [-4.3, 6.84, 40.29], [-2.23, 4.76, 40.08], [0.28, 5.6, 40.07], [-1.81, 7.67, 38.96], [-0.98, 5.18, 37.72], [-3.9, 5.61, 37.72], [-3.06, 3.09, 37.72], [-1.81, 7.67, 36.48], [-4.31, 6.84, 35.26], [-2.23, 4.76, 35.25], [0.26, 5.59, 35.26], [-1.8, 7.67, 33.96], [-0.97, 5.16, 32.8], [-3.86, 5.61, 32.89], [-3.07, 3.1, 32.79], [-1.7, 7.74, 31.4], [-4.2, 6.82, 30.51], [-2.34, 4.88, 30.47], [0.2, 5.78, 30.53]], "relaxed_positions_A": [[-1.66, 4.99, 6.73], [-3.33, 3.33, 6.72], [-3.33, 3.33, 9.05], [-1.67, 4.99, 9.06], [-1.66, 4.99, 11.39], [-3.33, 3.33, 11.39], [-3.33, 3.33, 13.74], [-1.66, 4.99, 13.74], [-1.66, 4.99, 16.1], [-3.33, 3.33, 16.1], [-3.33, 3.33, 18.45], [-1.66, 4.99, 18.45], [-1.66, 4.99, 20.8], [-3.33, 3.33, 20.8], [-3.33, 3.33, 23.16], [-1.66, 4.99, 23.16], [-1.65, 5.01, 25.45], [-3.25, 3.35, 25.58], [-3.66, 3.61, 27.85], [-1.06, 5.01, 29.0], [-1.66, 8.32, 6.73], [-3.33, 6.65, 6.72], [-3.33, 6.65, 9.05], [-1.67, 8.32, 9.06], [-1.66, 8.32, 11.39], [-3.33, 6.65, 11.39], [-3.33, 6.65, 13.74], [-1.66, 8.32, 13.74], [-1.66, 8.32, 16.1], [-3.33, 6.65, 16.1], [-3.33, 6.65, 18.45], [-1.66, 8.32, 18.45], [-1.66, 8.32, 20.8], [-3.33, 6.65, 20.8], [-3.33, 6.65, 23.16], [-1.66, 8.32, 23.16], [-1.66, 8.31, 25.39], [-3.36, 6.58, 25.61], [-3.07, 6.58, 28.0], [-1.62, 8.17, 27.52], [-4.99, 4.99, 6.73], [-3.33, 9.98, 6.72], [3.32, 6.65, 9.05], [-5.0, 4.99, 9.06], [-4.99, 4.99, 11.39], [0.0, 0.0, 11.39], [0.0, 0.0, 13.74], [-4.99, 4.99, 13.74], [-4.99, 4.99, 16.1], [0.0, 0.0, 16.1], [0.0, 0.0, 18.45], [-4.99, 4.99, 18.45], [-4.99, 4.99, 20.8], [0.0, 0.0, 20.8], [0.0, 0.0, 23.16], [-4.99, 4.99, 23.16], [-5.0, 4.98, 25.47], [-0.04, 0.05, 25.67], [-6.45, 3.23, 27.96], [0.8, 2.45, 29.68], [1.66, 4.99, 6.73], [-0.0, 3.33, 6.72], [-0.0, 3.33, 9.05], [1.66, 4.99, 9.06], [1.66, 4.99, 11.39], [0.0, 3.33, 11.39], [0.0, 3.33, 13.74], [1.66, 4.99, 13.74], [1.66, 4.99, 16.1], [0.0, 3.33, 16.1], [0.0, 3.33, 18.45], [1.66, 4.99, 18.45], [1.66, 4.99, 20.8], [0.0, 3.33, 20.8], [0.0, 3.33, 23.16], [1.66, 4.99, 23.16], [1.72, 4.96, 25.49], [-0.01, 3.33, 25.65], [-0.12, 3.3, 27.86], [1.6, 5.07, 29.3], [-1.66, 1.66, 6.73], [-0.0, 6.65, 6.72], [-0.0, 6.65, 9.05], [-1.67, 1.66, 9.06], [-1.66, 1.66, 11.39], [0.0, 6.65, 11.39], [0.0, 6.65, 13.74], [-1.66, 1.66, 13.74], [-1.66, 1.66, 16.1], [0.0, 6.65, 16.1], [0.0, 6.65, 18.45], [-1.66, 1.66, 18.45], [-1.66, 1.66, 20.8], [0.0, 6.65, 20.8], [0.0, 6.65, 23.16], [-1.66, 1.66, 23.16], [-1.67, 1.67, 25.46], [0.1, 6.57, 25.57], [0.15, 6.85, 27.79], [-2.02, 2.15, 28.42], [-0.29, 2.73, 41.3], [-2.8, 1.91, 40.31], [2.6, 6.48, 40.09], [-4.87, 3.99, 40.09], [-0.31, 2.74, 38.98], [-6.13, 3.57, 37.73], [0.93, 7.33, 37.74], [1.77, 4.8, 37.73], [-0.31, 2.73, 36.49], [-2.81, 1.91, 35.27], [2.6, 6.48, 35.27], [-4.89, 3.98, 35.28], [-0.37, 2.73, 33.98], [-6.09, 3.57, 32.86], [0.93, 7.35, 32.86], [1.73, 4.82, 32.88], [-0.43, 2.59, 31.44], [-2.71, 1.91, 30.22], [2.61, 6.36, 30.64], [-4.91, 4.04, 30.44], [-1.96, 7.72, 41.3], [-4.46, 6.9, 40.31], [-2.39, 4.82, 40.09], [0.12, 5.65, 40.09], [-1.97, 7.73, 38.98], [-1.14, 5.23, 37.73], [-4.06, 5.66, 37.74], [-3.22, 3.14, 37.73], [-1.97, 7.73, 36.49], [-4.47, 6.9, 35.27], [-2.39, 4.82, 35.27], [0.1, 5.65, 35.28], [-1.94, 7.74, 33.97], [-1.16, 5.25, 32.83], [-4.02, 5.67, 32.88], [-3.23, 3.15, 32.8], [-1.84, 7.81, 31.39], [-4.39, 6.92, 30.53], [-2.47, 4.97, 30.49], [0.06, 5.82, 30.52]], "largest_force_eV_per_A": 0.069}, "notes_on_the_results": {"warnings": ["r²SCAN all but closes CdO's gap, so its edges are less sure.", "The Fermi level has reached r²SCAN's own conduction band, whose carriers hold it back, so the barriers are less sure. The edges are read just behind the relaxed atoms.", "A negative barrier's size isn't reliable, since the edges were corrected after the charge had settled, and the k-mesh misses the band's extremum. It means that there is little or no barrier, and that the other is about the gap.", "The joined cell has rearranged, moving an atom of O in CdO by 2.2 Å, and another search could end elsewhere.", "The crystals have begun to react or mix, and the values include that. These atoms have lost at least half of their shortest bonds to their own crystal, and are bonded to the other: 1 O of CdO (from Cd to W)."]}, "run_times": ["structure search with the learned potential PET-MAD and D3 (140 atoms): 229 s on 16 vCPUs (Intel Xeon).", "r²SCAN+rVV10 potentials and edges of a bulk crystal in our DFT code (2 atoms): 6 s on 16 vCPUs (AMD EPYC).", "HSE06 band edges of a bulk crystal in our DFT code (2 atoms): 5 s on 16 vCPUs (AMD EPYC).", "r²SCAN+rVV10 relaxation of a slab in our DFT code, 5 runs (40 to 140 atoms): 34 to 818 s each on 16 vCPUs (AMD EPYC).", "r²SCAN+rVV10 single point of a slab in our DFT code, 5 runs (40 to 140 atoms): 24 to 543 s each on 16 vCPUs (AMD EPYC, Intel Xeon)."]}